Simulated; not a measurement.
{"formula": "Al2Sn2S5", "space_group": "Pna2_1", "property": "infrared spectrum", "method": {"name": "r²SCAN, from the harmonic vibrations at Γ and the Born charges", "program": "dft", "known_error": "In our tests of r²SCAN on 200 measured infrared and Raman lines of 41 crystals, half of the frequencies were within 1.6% and nine in ten within 7%, soft ones worst, but no intensity was compared with a measurement."}, "notes": ["By symmetry, the optical modes are 27A2, seen in Raman spectra alone; and 26A1 + 26B1 + 26B2, seen in both Raman and infrared spectra.", "Only a few kinds of bond are examined in naming a mode's motion, so it may also stretch others.", "The lines are at their harmonic, transverse frequencies. Stability away from Γ wasn't calculated. Intensities are areas, averaged over directions and for a mole of the formula as it's written. A relative one has the largest as 100, and is null where symmetry forbids the line. Brackets give the direction of the field that is absorbed. Only the main shares of the kinetic energy are given.", "The values leave out spin–orbit coupling.", "The remaining notes are on the crystal's structure and ground state.", "The gap in r²SCAN is typically 20 to 30% too narrow, by our tests."], "caution": "Some of these results are doubtful; see the notes after them.", "structure": {"cell": {"a": 12.573, "b": 6.327, "c": 10.958}, "sites": [["Al", "4a", 0.1815, 0.1502, 0], ["Al", "4a", 0.2321, 0.6463, 0.1668], ["Sn", "4a", 0.0157, 0.4496, 0.5245], ["Sn", "4a", 0.039, 0.0475, 0.298], ["S", "4a", 0.0084, 0.1409, 0.0586], ["S", "4a", 0.0634, 0.6456, 0.2419], ["S", "4a", 0.172, 0.986, 0.8151], ["S", "4a", 0.2133, 0.4847, 0.6381], ["S", "4a", 0.2269, 0.4893, 0.9837]], "relaxed_in": "r²SCAN", "starting_structure": "a guess, made by putting other elements into another crystal's structure, and relaxing or resizing it with learned potentials"}, "values": {"infrared_active_lines": 78, "strongest_line_cm-1": 450, "its_intensity_km_per_mol": 407, "total_intensity_km_per_mol": 4811, "highest_polar_longitudinal_frequency_cm-1": 483, "lines": [{"frequency_cm-1": 33, "symmetry": "A1 (∥ c)", "relative_intensity": 0, "raman_active": true, "kinetic_energy": "Sn 69%, S 22%"}, {"frequency_cm-1": 41, "symmetry": "B1 (∥ a)", "relative_intensity": 0, "raman_active": true, "kinetic_energy": "Sn 75%, S 22%"}, {"frequency_cm-1": 42, "symmetry": "A2", "relative_intensity": null, "raman_active": true, "kinetic_energy": "Sn 83%"}, {"frequency_cm-1": 52, "symmetry": "A1 (∥ c)", "relative_intensity": 0, "raman_active": true, "kinetic_energy": "Sn 74%, S 19%"}, {"frequency_cm-1": 53, "symmetry": "B1 (∥ a)", "relative_intensity": 12, "raman_active": true, "kinetic_energy": "Sn 83%"}, {"frequency_cm-1": 53, "symmetry": "B2 (∥ b)", "relative_intensity": 0, "raman_active": true, "kinetic_energy": "Sn 72%, S 19%"}, {"frequency_cm-1": 54, "symmetry": "A2", "relative_intensity": null, "raman_active": true, "kinetic_energy": "Sn 80%, S 16%"}, {"frequency_cm-1": 56, "symmetry": "A1 (∥ c)", "relative_intensity": 21, "raman_active": true, "kinetic_energy": "Sn 78%, S 18%"}, {"frequency_cm-1": 60, "symmetry": "A1 (∥ c)", "relative_intensity": 1, "raman_active": true, "kinetic_energy": "S 46%, Sn 38%, Al 16%"}, {"frequency_cm-1": 61, "symmetry": "A2", "relative_intensity": null, "raman_active": true, "kinetic_energy": "Sn 86%"}, {"frequency_cm-1": 63, "symmetry": "B2 (∥ b)", "relative_intensity": 0, "raman_active": true, "kinetic_energy": "Sn 72%, S 25%"}, {"frequency_cm-1": 68, "symmetry": "A2", "relative_intensity": null, "raman_active": true, "kinetic_energy": "Sn 73%, S 22%"}, {"frequency_cm-1": 70, "symmetry": "B2 (∥ b)", "relative_intensity": 0, "raman_active": true, "kinetic_energy": "Sn 62%, S 29%"}, {"frequency_cm-1": 71, "symmetry": "B1 (∥ a)", "relative_intensity": 20, "raman_active": true, "kinetic_energy": "Sn 71%, S 25%"}, {"frequency_cm-1": 74, "symmetry": "A2", "relative_intensity": null, "raman_active": true, "kinetic_energy": "Sn 70%, S 23%"}, {"frequency_cm-1": 76, "symmetry": "A2", "relative_intensity": null, "raman_active": true, "kinetic_energy": "Sn 85%"}, {"frequency_cm-1": 78, "symmetry": "A1 (∥ c)", "relative_intensity": 0, "raman_active": true, "kinetic_energy": "S 47%, Sn 43%"}, {"frequency_cm-1": 79, "symmetry": "B2 (∥ b)", "relative_intensity": 6, "raman_active": true, "kinetic_energy": "Sn 70%, S 23%"}, {"frequency_cm-1": 84, "symmetry": "A1 (∥ c)", "relative_intensity": 3, "raman_active": true, "kinetic_energy": "Sn 64%, S 29%"}, {"frequency_cm-1": 89, "symmetry": "B1 (∥ a)", "relative_intensity": 17, "raman_active": true, "kinetic_energy": "Sn 78%, S 20%"}, {"frequency_cm-1": 90, "symmetry": "B1 (∥ a)", "relative_intensity": 51, "raman_active": true, "kinetic_energy": "Sn 57%, S 36%"}, {"frequency_cm-1": 92, "symmetry": "B2 (∥ b)", "relative_intensity": 0, "raman_active": true, "kinetic_energy": "Sn 71%, S 21%"}, {"frequency_cm-1": 93, "symmetry": "A1 (∥ c)", "relative_intensity": 2, "raman_active": true, "kinetic_energy": "Sn 69%, S 24%"}, {"frequency_cm-1": 95, "symmetry": "B2 (∥ b)", "relative_intensity": 0, "raman_active": true, "kinetic_energy": "S 43%, Sn 38%, Al 19%"}, {"frequency_cm-1": 100, "symmetry": "B1 (∥ a)", "relative_intensity": 0, "raman_active": true, "kinetic_energy": "Sn 69%, S 23%"}, {"frequency_cm-1": 101, "symmetry": "B2 (∥ b)", "relative_intensity": 0, "raman_active": true, "kinetic_energy": "Sn 66%, S 24%"}, {"frequency_cm-1": 102, "symmetry": "A1 (∥ c)", "relative_intensity": 14, "raman_active": true, "kinetic_energy": "S 46%, Sn 38%, Al 16%"}, {"frequency_cm-1": 103, "symmetry": "B1 (∥ a)", "relative_intensity": 2, "raman_active": true, "kinetic_energy": "S 47%, Sn 30%, Al 22%"}, {"frequency_cm-1": 111, "symmetry": "A2", "relative_intensity": null, "raman_active": true, "kinetic_energy": "S 52%, Al 27%, Sn 21%"}, {"frequency_cm-1": 123, "symmetry": "A2", "relative_intensity": null, "raman_active": true, "kinetic_energy": "S 79%"}, {"frequency_cm-1": 125, "symmetry": "B2 (∥ b)", "relative_intensity": 0, "raman_active": true, "kinetic_energy": "S 70%, Al 18%"}, {"frequency_cm-1": 127, "symmetry": "B1 (∥ a)", "relative_intensity": 0, "raman_active": true, "kinetic_energy": "S 70%, Al 24%"}, {"frequency_cm-1": 130, "symmetry": "A2", "relative_intensity": null, "raman_active": true, "kinetic_energy": "S 68%, Al 24%"}, {"frequency_cm-1": 141, "symmetry": "A2", "relative_intensity": null, "raman_active": true, "kinetic_energy": "S 80%"}, {"frequency_cm-1": 144, "symmetry": "A2", "relative_intensity": null, "raman_active": true, "kinetic_energy": "S 60%, Al 33%"}, {"frequency_cm-1": 144, "symmetry": "B2 (∥ b)", "relative_intensity": 1, "raman_active": true, "kinetic_energy": "S 79%"}, {"frequency_cm-1": 154, "symmetry": "A1 (∥ c)", "relative_intensity": 0, "raman_active": true, "kinetic_energy": "S 70%, Al 21%"}, {"frequency_cm-1": 154, "symmetry": "B1 (∥ a)", "relative_intensity": 0, "raman_active": true, "kinetic_energy": "S 63%, Al 34%"}, {"frequency_cm-1": 159, "symmetry": "A2", "relative_intensity": null, "raman_active": true, "kinetic_energy": "S 74%, Al 21%"}, {"frequency_cm-1": 162, "symmetry": "B2 (∥ b)", "relative_intensity": 0, "raman_active": true, "kinetic_energy": "S 61%, Al 31%"}, {"frequency_cm-1": 164, "symmetry": "A1 (∥ c)", "relative_intensity": 17, "raman_active": true, "kinetic_energy": "S 77%, Al 19%"}, {"frequency_cm-1": 165, "symmetry": "B1 (∥ a)", "relative_intensity": 0, "raman_active": true, "kinetic_energy": "S 77%, Al 17%"}, {"frequency_cm-1": 167, "symmetry": "A1 (∥ c)", "relative_intensity": 43, "raman_active": true, "kinetic_energy": "S 85%"}, {"frequency_cm-1": 170, "symmetry": "A2", "relative_intensity": null, "raman_active": true, "kinetic_energy": "S 66%, Al 20%"}, {"frequency_cm-1": 173, "symmetry": "B1 (∥ a)", "relative_intensity": 3, "raman_active": true, "kinetic_energy": "S 68%, Al 22%"}, {"frequency_cm-1": 180, "symmetry": "B1 (∥ a)", "relative_intensity": 0, "raman_active": true, "kinetic_energy": "S 75%, Al 21%"}, {"frequency_cm-1": 182, "symmetry": "A1 (∥ c)", "relative_intensity": 10, "raman_active": true, "kinetic_energy": "S 83%"}, {"frequency_cm-1": 182, "symmetry": "B2 (∥ b)", "relative_intensity": 8, "raman_active": true, "kinetic_energy": "S 73%, Al 21%"}, {"frequency_cm-1": 187, "symmetry": "A2", "relative_intensity": null, "raman_active": true, "kinetic_energy": "S 78%"}, {"frequency_cm-1": 193, "symmetry": "A1 (∥ c)", "relative_intensity": 16, "raman_active": true, "kinetic_energy": "S 74%, Al 17%"}, {"frequency_cm-1": 194, "symmetry": "B2 (∥ b)", "relative_intensity": 4, "raman_active": true, "kinetic_energy": "S 81%"}, {"frequency_cm-1": 198, "symmetry": "A2", "relative_intensity": null, "raman_active": true, "kinetic_energy": "S 78%"}, {"frequency_cm-1": 200, "symmetry": "A1 (∥ c)", "relative_intensity": 0, "raman_active": true, "kinetic_energy": "S 75%"}, {"frequency_cm-1": 201, "symmetry": "B1 (∥ a)", "relative_intensity": 0, "raman_active": true, "kinetic_energy": "S 76%, Sn 16%"}, {"frequency_cm-1": 203, "symmetry": "B2 (∥ b)", "relative_intensity": 3, "raman_active": true, "kinetic_energy": "S 74%, Al 18%"}, {"frequency_cm-1": 206, "symmetry": "B1 (∥ a)", "relative_intensity": 51, "raman_active": true, "kinetic_energy": "S 82%"}, {"frequency_cm-1": 211, "symmetry": "B2 (∥ b)", "relative_intensity": 51, "raman_active": true, "kinetic_energy": "S 77%, Sn 16%"}, {"frequency_cm-1": 212, "symmetry": "A1 (∥ c)", "relative_intensity": 74, "raman_active": true, "kinetic_energy": "S 73%, Al 20%"}, {"frequency_cm-1": 220, "symmetry": "B1 (∥ a)", "relative_intensity": 3, "raman_active": true, "kinetic_energy": "S 84%"}, {"frequency_cm-1": 224, "symmetry": "B2 (∥ b)", "relative_intensity": 59, "raman_active": true, "kinetic_energy": "S 83%"}, {"frequency_cm-1": 227, "symmetry": "A2", "relative_intensity": null, "raman_active": true, "kinetic_energy": "S 82%"}, {"frequency_cm-1": 230, "symmetry": "A2", "relative_intensity": null, "raman_active": true, "kinetic_energy": "S 86%"}, {"frequency_cm-1": 234, "symmetry": "A1 (∥ c)", "relative_intensity": 0, "raman_active": true, "kinetic_energy": "S 87%"}, {"frequency_cm-1": 240, "symmetry": "B2 (∥ b)", "relative_intensity": 34, "raman_active": true, "kinetic_energy": "S 87%"}, {"frequency_cm-1": 243, "symmetry": "B1 (∥ a)", "relative_intensity": 0, "raman_active": true, "kinetic_energy": "S 87%"}, {"frequency_cm-1": 245, "symmetry": "A2", "relative_intensity": null, "raman_active": true, "kinetic_energy": "S 86%"}, {"frequency_cm-1": 250, "symmetry": "A1 (∥ c)", "relative_intensity": 36, "raman_active": true, "kinetic_energy": "S 84%"}, {"frequency_cm-1": 253, "symmetry": "A2", "relative_intensity": null, "raman_active": true, "kinetic_energy": "S 89%"}, {"frequency_cm-1": 255, "symmetry": "B2 (∥ b)", "relative_intensity": 4, "raman_active": true, "kinetic_energy": "S 85%"}, {"frequency_cm-1": 257, "symmetry": "B1 (∥ a)", "relative_intensity": 0, "raman_active": true, "kinetic_energy": "S 86%"}, {"frequency_cm-1": 257, "symmetry": "A1 (∥ c)", "relative_intensity": 4, "raman_active": true, "kinetic_energy": "S 82%"}, {"frequency_cm-1": 282, "symmetry": "B2 (∥ b)", "relative_intensity": 0, "raman_active": true, "kinetic_energy": "S 86%"}, {"frequency_cm-1": 283, "symmetry": "B1 (∥ a)", "relative_intensity": 0, "raman_active": true, "kinetic_energy": "S 90%"}, {"frequency_cm-1": 300, "symmetry": "A1 (∥ c)", "relative_intensity": 1, "raman_active": true, "kinetic_energy": "S 95%"}, {"frequency_cm-1": 301, "symmetry": "B2 (∥ b)", "relative_intensity": 0, "raman_active": true, "kinetic_energy": "S 95%"}, {"frequency_cm-1": 314, "symmetry": "B1 (∥ a)", "relative_intensity": 6, "raman_active": true, "kinetic_energy": "S 93%"}, {"frequency_cm-1": 315, "symmetry": "A2", "relative_intensity": null, "raman_active": true, "kinetic_energy": "S 91%"}, {"frequency_cm-1": 335, "symmetry": "B1 (∥ a)", "relative_intensity": 10, "raman_active": true, "kinetic_energy": "S 90%"}, {"frequency_cm-1": 339, "symmetry": "A2", "relative_intensity": null, "raman_active": true, "kinetic_energy": "S 89%"}, {"frequency_cm-1": 359, "symmetry": "A1 (∥ c)", "relative_intensity": 0, "raman_active": true, "kinetic_energy": "S 93%", "motion": "stretches Al–S"}, {"frequency_cm-1": 361, "symmetry": "B2 (∥ b)", "relative_intensity": 2, "raman_active": true, "kinetic_energy": "S 94%", "motion": "stretches Al–S"}, {"frequency_cm-1": 406, "symmetry": "A1 (∥ c)", "relative_intensity": 39, "raman_active": true, "kinetic_energy": "Al 66%, S 34%", "motion": "stretches Al–S"}, {"frequency_cm-1": 410, "symmetry": "B1 (∥ a)", "relative_intensity": 81, "raman_active": true, "kinetic_energy": "Al 62%, S 38%", "motion": "stretches Al–S"}, {"frequency_cm-1": 410, "symmetry": "A2", "relative_intensity": null, "raman_active": true, "kinetic_energy": "Al 63%, S 37%", "motion": "stretches Al–S"}, {"frequency_cm-1": 410, "symmetry": "B2 (∥ b)", "relative_intensity": 36, "raman_active": true, "kinetic_energy": "Al 63%, S 37%", "motion": "stretches Al–S"}, {"frequency_cm-1": 416, "symmetry": "A1 (∥ c)", "relative_intensity": 2, "raman_active": true, "kinetic_energy": "Al 55%, S 45%", "motion": "stretches Al–S"}, {"frequency_cm-1": 420, "symmetry": "B2 (∥ b)", "relative_intensity": 17, "raman_active": true, "kinetic_energy": "Al 60%, S 40%", "motion": "stretches Al–S"}, {"frequency_cm-1": 421, "symmetry": "B1 (∥ a)", "relative_intensity": 87, "raman_active": true, "kinetic_energy": "Al 61%, S 38%", "motion": "stretches Al–S"}, {"frequency_cm-1": 426, "symmetry": "A2", "relative_intensity": null, "raman_active": true, "kinetic_energy": "Al 55%, S 45%", "motion": "stretches Al–S"}, {"frequency_cm-1": 427, "symmetry": "A1 (∥ c)", "relative_intensity": 8, "raman_active": true, "kinetic_energy": "Al 59%, S 41%", "motion": "stretches Al–S"}, {"frequency_cm-1": 427, "symmetry": "B2 (∥ b)", "relative_intensity": 47, "raman_active": true, "kinetic_energy": "Al 54%, S 46%", "motion": "stretches Al–S"}, {"frequency_cm-1": 428, "symmetry": "B1 (∥ a)", "relative_intensity": 5, "raman_active": true, "kinetic_energy": "Al 54%, S 46%", "motion": "stretches Al–S"}, {"frequency_cm-1": 429, "symmetry": "A2", "relative_intensity": null, "raman_active": true, "kinetic_energy": "Al 52%, S 47%", "motion": "stretches Al–S"}, {"frequency_cm-1": 434, "symmetry": "A1 (∥ c)", "relative_intensity": 26, "raman_active": true, "kinetic_energy": "Al 63%, S 37%", "motion": "stretches Al–S"}, {"frequency_cm-1": 442, "symmetry": "B2 (∥ b)", "relative_intensity": 0, "raman_active": true, "kinetic_energy": "Al 68%, S 31%", "motion": "stretches Al–S"}, {"frequency_cm-1": 446, "symmetry": "B1 (∥ a)", "relative_intensity": 10, "raman_active": true, "kinetic_energy": "Al 62%, S 38%", "motion": "stretches Al–S"}, {"frequency_cm-1": 450, "symmetry": "A1 (∥ c)", "relative_intensity": 100, "raman_active": true, "kinetic_energy": "Al 64%, S 36%", "motion": "stretches Al–S"}, {"frequency_cm-1": 455, "symmetry": "B2 (∥ b)", "relative_intensity": 14, "raman_active": true, "kinetic_energy": "Al 55%, S 44%", "motion": "stretches Al–S"}, {"frequency_cm-1": 455, "symmetry": "A2", "relative_intensity": null, "raman_active": true, "kinetic_energy": "Al 61%, S 39%", "motion": "stretches Al–S"}, {"frequency_cm-1": 459, "symmetry": "A1 (∥ c)", "relative_intensity": 9, "raman_active": true, "kinetic_energy": "Al 57%, S 43%", "motion": "stretches Al–S"}, {"frequency_cm-1": 460, "symmetry": "B2 (∥ b)", "relative_intensity": 65, "raman_active": true, "kinetic_energy": "Al 62%, S 37%", "motion": "stretches Al–S"}, {"frequency_cm-1": 467, "symmetry": "B1 (∥ a)", "relative_intensity": 34, "raman_active": true, "kinetic_energy": "Al 57%, S 43%", "motion": "stretches Al–S"}, {"frequency_cm-1": 467, "symmetry": "A2", "relative_intensity": null, "raman_active": true, "kinetic_energy": "Al 66%, S 34%", "motion": "stretches Al–S"}, {"frequency_cm-1": 475, "symmetry": "B1 (∥ a)", "relative_intensity": 3, "raman_active": true, "kinetic_energy": "Al 64%, S 36%", "motion": "stretches Al–S"}, {"frequency_cm-1": 479, "symmetry": "A2", "relative_intensity": null, "raman_active": true, "kinetic_energy": "Al 62%, S 38%", "motion": "stretches Al–S"}]}, "ground_state": {"method": "r²SCAN", "program": "dft", "energy_above_hull_meV_per_atom": 0, "magnetic_order": "none"}, "notes_on_the_results": {"notes": ["The second strongest line, at 421 cm⁻¹, is 87% as strong as the strongest, so a small error could make them change places.", "The Born charges, as means over directions and each element's atoms, are 2.47 for Al, 3.31 for Sn and −2.31 for S. A line's dipole needn't follow from the mean Born charges, since their principal values run from 1.75 to 3.16 for Al, from 2.43 to 4.49 for Sn and from −4.01 to −0.84 for S."]}, "run_times": {"this_property": ["r²SCAN DFPT Γ-point phonons, permittivity and Born charges with their ground state (36 atoms, 24 k-points, further k-points of its own for the field's response): 9.5 min on 16 vCPUs (Intel Xeon)."]}}